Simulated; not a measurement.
{"formula": "Fr2NbF6", "space_group": "C2/m", "property": "relaxed structure and formation energy", "method": {"name": "r²SCAN", "program": "dft", "known_error": "On oxides and halides in our tests, it missed measured formation enthalpies by 0.07 eV per atom and volumes by 1% on average."}, "notes": ["A learned potential took the relaxation's first steps, and DFT finished it. No distortion of lower symmetry was looked for, except any that an order of spins or orbitals brings, so the crystal may be unstable against one.", "The values with spin–orbit coupling rest on a further run, with no atom moved and the spins started along c. All the others leave it out.", "The hull is built from a list of measured and predicted phases of these elements, in the same method. Most of those were relaxed by a learned potential and then loosely by DFT, which in a few left the potential's cell as it was.", "A label such as F1 counts that element's sites, in the structure's order.", "The formation energy is relative to bcc Fr (a calculated form, as the solid has never been made), bcc Nb and F₂ molecules.", "Nearly all the compounds of Fr from which the hull is built are copies of like elements' compounds, so a missing competing phase is likelier than usual.", "Francium has no stable isotope, so this crystal is radioactive.", "r²SCAN can choose the wrong magnetic order, or give one to a crystal that really has none."], "caution": "Some of these results are doubtful; see the notes after them.", "values": {"formation_energy_eV_per_atom": -3.239, "energy_above_hull_meV_per_atom": 0, "band_gap_eV": 0.81, "gap_is_direct": true, "least_direct_gap_eV": 0.81, "density_g_per_cm3": 5.91, "volume_Å3_per_atom": 20.39, "magnetic_order": "ferromagnetic", "kind_of_order_is_decided_in_this_method": false, "net_moment_μB_per_formula_unit": 1.0, "formation_energy_with_spin_orbit_eV_per_atom": -3.239, "band_gap_with_spin_orbit_eV": 0.8, "dimensions_of_bonding": 3, "is_polar": false, "nearest_neighbours_Å": {"Nb–F": 1.95, "Fr–F": 3.21}, "neighbours": {"Fr": "12 F at 3.21 to 3.43 Å [FrF₁₂ anticuboctahedron]", "Nb": "6 F (2 at 1.95 and 4 at 2.01 Å) [NbF₆ octahedron, angles 84 to 96°]", "F1": "1 Nb at 1.95 Å and 4 Fr (1 at 3.23, 2 at 3.31 and 1 at 3.43 Å)", "F2": "1 Nb at 2.01 Å and 4 Fr at 3.21 to 3.32 Å"}, "shortest_distances_of_other_pairs_Å": {"Fr–Nb": 3.96}, "lowest_mixture_of_other_formulas": [{"formula": "Fr3NbF8", "space_group": "I-42m", "share_of_atoms": 0.667, "formation_energy_eV_per_atom": -3.238, "structure_is_by_analogy": true}, {"formula": "Fr2Nb3F9", "space_group": "C2/m", "share_of_atoms": 0.194, "formation_energy_eV_per_atom": -3.013, "structure_is_by_analogy": true}, {"formula": "Fr2NbF7", "space_group": "C2/c", "share_of_atoms": 0.139, "formation_energy_eV_per_atom": -3.322, "structure_is_by_analogy": true}], "energy_above_that_mixture_meV_per_atom": -34}, "structure": {"cell": {"a": 11.002, "b": 6.554, "c": 5.09, "beta": 90.78}, "sites": [["Fr", "4i", 0.3343, 0, 0.2987], ["Nb", "2a", 0, 0, 0], ["F", "4i", 0.1394, 0, 0.7665], ["F", "8j", 0.075, 0.227, 0.2119]], "relaxed_in": "r²SCAN", "before_relaxation": {"source": "a guess, made by putting other elements into another crystal's structure, with its cell estimated from like compounds, by learned potentials and a fit to DFT's volumes", "space_group": "P-3m1", "cell": {"a": 6.441, "c": 4.959}, "sites": [["Fr", "2d", "1/3", "2/3", 0.2962], ["Nb", "1a", 0, 0, 0], ["F", "6i", 0.1522, 0.8478, 0.7799]]}}, "notes_on_the_results": {"notes": ["Another state ties with parallel spins, which are shown by convention.", "The lowest orders that were compared lie within 1 meV per magnetic atom of each other, so in this method the crystal would order only below about 10 K, if at all, unless other pairs of spins couple more strongly.", "The crystal's relaxation began in space group P-3m1 with 9 atoms in the primitive cell, and didn't keep that symmetry.", "Another structure of this formula, one built by analogy with a form of Cs₂NbF₆, in space group P-3m1, is level with the crystal, and has nearly the same volume.", "The magnetic order is undecided, since the lowest states are too close to rank with confidence.", "The starting structure's symmetry leaves electrons in a partly filled degenerate level, so strains that split it were tried too, and led to this state.", "The band gap is direct, at the zone-boundary point k = (0.5, 0.5, 0). Both edges of the gap belong to the majority spin. The valence bands are as high at a point near k = (0.01, 0.57, 0), to within 0.01 eV. The conduction bands are as low at Γ, to within 0.01 eV. Here k is in the reciprocal axes of the conventional cell.", "Without a U, the gap in r²SCAN of a compound with moments on an open d shell can be several times too narrow."]}, "run_times": {"relaxation_and_ground_state": ["The learned potential PET-MAD, first guess at the structure, which DFT may not use (9 atoms): 14 s on 4 vCPUs (AMD EPYC).", "r²SCAN single point, 14 runs: from 10 s (9 atoms, 150 k-points, light settings) to 60 s (9 atoms, 384 k-points, spin-polarised, light settings) on 4 vCPUs, summing to 5.5 min.", "r²SCAN single point, 9 runs (spin-polarised): from 10 s (18 atoms, 72 k-points, light settings) to 3.7 min (36 atoms, 96 k-points) on 16 vCPUs, summing to 7.6 min.", "r²SCAN relaxation, 4 runs (spin-polarised): from 22 s (9 atoms, 243 k-points, 5 steps) to 4.6 min (36 atoms, 36 k-points, 9 steps) on 16 vCPUs (AMD EPYC), summing to 8.9 min.", "r²SCAN single point with band energies, 2 runs (9 atoms, 216 k-points, spin-polarised): 22 s (bands at 207 k-points) and 46 s (bands at 27 k-points) on 16 vCPUs (AMD EPYC).", "r²SCAN single point with band energies (9 atoms, 72 k-points, bands at 16 k-points, spin-polarised): 67 s on 4 vCPUs (Intel Xeon).", "r²SCAN+SOC single point with band energies (9 atoms, 72 k-points, bands at 16 k-points): 76 s on 16 vCPUs (Intel Xeon).", "Together these used 5.5 vCPU-hours."]}}